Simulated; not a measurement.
{"title": "I dissolved in RhSi, between its sites and at its vacancies", "series": ["I in silicides, at vacancies", "I in silicides, between the sites", "Light impurities in RhSi, at Rh vacancies", "Light impurities in RhSi, at Si vacancies", "Light impurities in RhSi, between the sites"], "method": "Plane-wave PAW DFT in VASP 6.6.1, in a neutral periodic cell of the ideal crystal, of fixed size, with no spin–orbit coupling. The supercells have no spin, though PBEsol tested the guest's main structures for a moment. The learned potentials PET-OMat-S 1.0 and PET-MAD-S 1.6 proposed structures and shaped the optimiser's steps, and give none of the values. r²SCAN relaxed them with quicker settings: a coarse 2×2×2 k-mesh, a smearing of 0.2 eV, a cutoff of 400 eV, and softer PAW datasets, some with fewer semicore shells. Those also gave the guest's force constants, by central differences with the host held still. Its final energies are single points at 500 eV, with the recommended or harder datasets, on a 5×5×5 mesh in the coarse mesh's density (Harris's energy), extrapolated from a smearing of 0.1 eV to none. For those each structure was given any symmetry that it had within 0.1 Å, and stretched to those datasets' lattice, which was relaxed at 800 eV. r²SCAN+rVV10, PBEsol and RPBE gave single points at those structures on the coarse mesh, stretched to each one's own lattice (for r²SCAN+rVV10 only to first order, by the pressure), and take r²SCAN's correction for the mesh and its force constants. Each relaxed its own gases and elements.", "search": "Each potential relaxed the guest from starts all over the crystal and within 2.8 Å of each vacancy, and shook the lowest forms. Forms with a neighbour of another element in the vacancy, and the guest at that neighbour's site, were also sought. r²SCAN screened the unlike low ones by single points, and relaxed the likeliest. A lower form can be missed, and the guest meets no other defect or guest. Twenty random cases were searched again, harder and from another seed but with the same potentials. They gave no lower interstitial, and one trap that was 0.04 eV lower. ", "definitions": "A solution energy is that of putting one guest atom in the crystal, in the lowest form found, and is positive where that costs energy. It's static unless it has the zero-point energies, of the guest and the gas alone. At a vacancy the guest may take the empty site or lie beside it, and the removed atom joins its own pure element (face-centred cubic Rh; diamond-cubic Si), so those energies are lower in a crystal that is poor in that element, and the sites are not for one equilibrium. A binding energy is that gained when an interstitial guest meets a vacancy that is already there. A solubility is the guests per host atom in equilibrium with 1 bar of each named gas, for an ideal gas and guests that don't meet. Above about −2 it only says how far the guest's activity must fall for the solution to be dilute, and any compound that the guest forms with the host would cap it. Values at a temperature count the guest's own harmonic vibrations and its equivalent places, but not the host's vibrations, expansion, melting or changes of phase, which can be worth a decade or two. A relaxation volume is the defect's swelling of the crystal at a fixed shape: the rise in the cell's pressure times its volume, over the bulk modulus for an even scaling of the perfect crystal. A free crystal's can differ much where the crystal is anisotropic or its atoms shift under pressure, and a small one even in sign. The strain energy is roughly what the even swelling would release, and hasn't been taken off.", "known_errors": "We found no sound measurement for this sort of guest and host, so these values are unchecked. In tests, a still finer mesh moved solution and binding energies by up to 0.07 eV (6%) in eight cases, harder datasets at 600 eV by up to 0.04 eV (1%) in six, and a self-consistent density moved five solution energies by up to 0.03 eV (1%). Seventeen metals' vacancies were within 3% of a second program's. The fine mesh's own correction can be 0.6 eV (20 to 60%), so the other methods, which borrow it, aren't wholly independent. The cell's size wasn't tested. Relaxation volumes come from the coarse mesh, and were up to 12% off for five interstitials, and probably about 20% for copper's vacancy, though one doubtful test gave 50%.", "doubts": ["Some of these results are doubtful; see the notes after them."], "host": {"name": "RhSi", "structure": "MnP type", "space_group": "Pnma (62)", "r²SCAN lattice constants, Å": [5.548, 3.093, 6.38], "r²SCAN bulk modulus, under a uniform stretch with no relaxation, GPa": 228, "supercell": "96 sites, about 11 Å or more from their images", "formation energy, eV per atom": {"r²SCAN": -0.84, "r²SCAN+rVV10": -0.85, "PBEsol": -0.89, "RPBE": -0.8}, "r²SCAN mean Bader charges, e": {"Rh": -0.83, "Si": 0.83}}, "forms": {"as an interstitial": {"solution energy, eV": {"from I₂ gas": {"static": {"r²SCAN": 5.96, "r²SCAN+rVV10": 5.81, "PBEsol": 5.82, "RPBE": 6.03}, "with zero-point energies": {"r²SCAN": 5.99, "r²SCAN+rVV10": 5.84, "PBEsol": 5.85, "RPBE": 6.05}}, "from HI, leaving H₂": {"static": {"r²SCAN": 6.04, "r²SCAN+rVV10": 5.88, "PBEsol": 5.91, "RPBE": 6.07}, "with zero-point energies": {"r²SCAN": 6.06, "r²SCAN+rVV10": 5.9, "PBEsol": 5.93, "RPBE": 6.09}}}, "agreement": "r²SCAN, r²SCAN+rVV10, PBEsol and RPBE put the static solution energy from I₂ gas from 5.81 to 6.03 eV, a spread of 4% of r²SCAN's value.", "log₁₀ of the solubility in this form": {"under I₂": {"100 °C": {"r²SCAN": -86.0, "r²SCAN+rVV10": -83.9, "PBEsol": -84.1, "RPBE": -86.9}, "400 °C": {"r²SCAN": -49.8, "r²SCAN+rVV10": -48.7, "PBEsol": -48.8, "RPBE": -50.3}, "800 °C": {"r²SCAN": -33.0, "r²SCAN+rVV10": -32.3, "PBEsol": -32.3, "RPBE": -33.3}}, "under HI and H₂": {"100 °C": {"r²SCAN": -87.7, "r²SCAN+rVV10": -85.5, "PBEsol": -85.9, "RPBE": -88.1}, "400 °C": {"r²SCAN": -51.0, "r²SCAN+rVV10": -49.8, "PBEsol": -50.0, "RPBE": -51.2}, "800 °C": {"r²SCAN": -33.9, "r²SCAN+rVV10": -33.1, "PBEsol": -33.2, "RPBE": -34.0}}}, "r²SCAN's lowest form": {"form": "The guest is on a site of Si, 0.1 Å from its centre. Site with no atom of its own within 0.7 Å: Si (2.6 Å from the guest). An atom of Si (3.2 Å from the guest) lies off the sites, or shares one. An atom of Si (3.6 Å from the guest) lies off the sites, or shares one.", "guest's nearest atoms' distances, Å": {"Rh": [2.55, 2.57, 2.57, 2.64, 2.65, 2.65], "Si": [2.88, 3.19, 3.24, 3.29]}, "guest's Bader charge, e": 0.18, "guest's Bader volume, Å³": 19.2, "quanta of the guest's vibrations, meV": [20, 23, 24], "relaxation volume, Å³": 28.6, "strain energy of the fixed cell, eV": 0.44, "atoms around the guest (x y z from it, Å)": "Rh -1.00 1.80 1.50; Rh -0.99 -1.68 1.68; Rh 1.84 0.08 -1.80; Rh 1.84 -1.66 0.90; Rh 1.79 1.74 0.87; Rh -1.03 0.25 -2.43; Si -2.09 1.82 -0.79; Si 0.22 -3.18 -0.03; Si -2.48 -1.35 -1.59; Si 0.06 3.29 -0.07"}, "other low forms": [{"static energy over that form, eV": {"r²SCAN": 0.05, "r²SCAN+rVV10": 0.05, "PBEsol": 0.04, "RPBE": 0.04}, "in r²SCAN": {"form": "The guest is on a site of Si, 0.1 Å from its centre. Site with no atom of its own within 0.7 Å: Si (2.6 Å from the guest). An atom of Si (3.5 Å from the guest) lies off the sites, or shares one. An atom of Si (3.5 Å from the guest) lies off the sites, or shares one.", "guest's nearest atoms' distances, Å": {"Rh": [2.55, 2.57, 2.57, 2.63, 2.65, 2.68], "Si": [2.86, 3.19, 3.28]}, "guest's Bader charge, e": 0.18, "guest's Bader volume, Å³": 19.5, "quanta of the guest's vibrations, meV": [19, 23, 24], "relaxation volume, Å³": 28.4, "strain energy of the fixed cell, eV": 0.44, "atoms around the guest (x y z from it, Å)": "Rh -0.98 1.79 1.54; Rh -0.97 -1.68 1.68; Rh 1.87 0.12 -1.76; Rh -0.95 0.42 -2.42; Rh 1.86 -1.64 0.92; Rh 1.82 1.74 0.90; Si -2.08 1.81 -0.77; Si 0.24 -3.18 -0.01; Si 0.09 3.28 -0.05; Si -2.11 -2.73 -0.02; Si -2.19 -1.43 -2.29"}}]}, "at the Rh vacancy": {"lone vacancy's formation energy, eV": {"r²SCAN": 2.95, "r²SCAN+rVV10": 3.01, "PBEsol": 2.87, "RPBE": 2.73}, "solution energy, with the making of the vacancy, eV": {"from I₂ gas": {"static": {"r²SCAN": 6.2, "r²SCAN+rVV10": 6.0, "PBEsol": 5.74, "RPBE": 6.1}, "with zero-point energies": {"r²SCAN": 6.22, "r²SCAN+rVV10": 6.02, "PBEsol": 5.76, "RPBE": 6.12}}, "from HI, leaving H₂": {"static": {"r²SCAN": 6.27, "r²SCAN+rVV10": 6.06, "PBEsol": 5.82, "RPBE": 6.14}, "with zero-point energies": {"r²SCAN": 6.3, "r²SCAN+rVV10": 6.09, "PBEsol": 5.85, "RPBE": 6.16}}}, "binding energy, eV": {"static": {"r²SCAN": 2.72, "r²SCAN+rVV10": 2.82, "PBEsol": 2.96, "RPBE": 2.66}, "with zero-point energies": {"r²SCAN": 2.72, "r²SCAN+rVV10": 2.83, "PBEsol": 2.96, "RPBE": 2.66}}, "agreement": "r²SCAN, r²SCAN+rVV10, PBEsol and RPBE put the static binding energy from 2.66 to 2.96 eV, a spread of 11% of r²SCAN's value.", "log₁₀ of the vacancies per host atom that would trap half of the guests": {"100 °C": {"r²SCAN": -37.0, "r²SCAN+rVV10": -38.4, "PBEsol": -40.2, "RPBE": -36.2}, "400 °C": {"r²SCAN": -20.6, "r²SCAN+rVV10": -21.4, "PBEsol": -22.3, "RPBE": -20.1}, "800 °C": {"r²SCAN": -12.9, "r²SCAN+rVV10": -13.4, "PBEsol": -14.0, "RPBE": -12.7}}, "in r²SCAN": {"form": "The guest is on a site of Si, 0.15 Å from its centre. An atom of Si (2.9 Å from the guest) stands on a site of Rh.", "guest's nearest atoms' distances, Å": {"Rh": [2.57, 2.58, 2.6, 2.62, 2.67], "Si": [2.88, 2.89, 2.92, 3.18, 3.25]}, "guest's Bader charge, e": 0.08, "guest's Bader volume, Å³": 19.7, "quanta of the guest's vibrations, meV": [19, 21, 23], "relaxation volume, Å³": 15.5, "strain energy of the fixed cell, eV": 0.13, "atoms around the guest (x y z from it, Å)": "Rh 1.11 1.79 -1.48; Rh -1.77 0.04 1.87; Rh -1.72 1.78 -0.80; Rh -1.80 -1.71 -0.83; Rh 1.10 0.02 2.43; Si 2.18 1.65 0.90; Si 1.31 -2.04 -1.57; Si 2.24 -1.59 0.99; Si 0.04 -3.18 0.11; Si 0.06 3.24 0.17"}}, "at the Si vacancy": {"lone vacancy's formation energy, eV": {"r²SCAN": 3.05, "r²SCAN+rVV10": 3.2, "PBEsol": 3.27, "RPBE": 2.77}, "solution energy, with the making of the vacancy, eV": {"from I₂ gas": {"static": {"r²SCAN": 3.71, "r²SCAN+rVV10": 3.53, "PBEsol": 3.55, "RPBE": 3.91}, "with zero-point energies": {"r²SCAN": 3.74, "r²SCAN+rVV10": 3.56, "PBEsol": 3.58, "RPBE": 3.94}}, "from HI, leaving H₂": {"static": {"r²SCAN": 3.79, "r²SCAN+rVV10": 3.6, "PBEsol": 3.64, "RPBE": 3.95}, "with zero-point energies": {"r²SCAN": 3.81, "r²SCAN+rVV10": 3.63, "PBEsol": 3.66, "RPBE": 3.98}}}, "binding energy, eV": {"static": {"r²SCAN": 5.3, "r²SCAN+rVV10": 5.48, "PBEsol": 5.55, "RPBE": 4.89}, "with zero-point energies": {"r²SCAN": 5.3, "r²SCAN+rVV10": 5.48, "PBEsol": 5.55, "RPBE": 4.89}}, "agreement": "r²SCAN, r²SCAN+rVV10, PBEsol and RPBE put the static binding energy from 4.89 to 5.55 eV, a spread of 12% of r²SCAN's value.", "log₁₀ of the vacancies per host atom that would trap half of the guests": {"100 °C": {"r²SCAN": -71.4, "r²SCAN+rVV10": -73.8, "PBEsol": -74.8, "RPBE": -65.9}, "400 °C": {"r²SCAN": -39.5, "r²SCAN+rVV10": -40.8, "PBEsol": -41.3, "RPBE": -36.4}, "800 °C": {"r²SCAN": -24.6, "r²SCAN+rVV10": -25.5, "PBEsol": -25.8, "RPBE": -22.7}}, "in r²SCAN": {"form": "The guest is on a site of Si, 0.13 Å from its centre.", "guest's nearest atoms' distances, Å": {"Rh": [2.55, 2.55, 2.57, 2.6, 2.6, 2.66], "Si": [2.88, 2.88, 3.24, 3.24]}, "guest's Bader charge, e": 0.19, "guest's Bader volume, Å³": 18.6, "quanta of the guest's vibrations, meV": [21, 23, 25], "relaxation volume, Å³": 12.6, "strain energy of the fixed cell, eV": 0.09, "atoms around the guest (x y z from it, Å)": "Rh -1.09 1.78 1.48; Rh -1.09 -1.78 1.48; Rh 1.77 0.00 -1.86; Rh 1.73 1.75 0.84; Rh 1.73 -1.75 0.84; Rh -1.08 0.00 -2.43; Si -2.19 -1.64 -0.90; Si -2.19 1.64 -0.90; Si -0.04 -3.24 -0.15; Si -0.04 3.24 -0.15"}}}, "notes_on_the_results": {"doubts": ["In the lowest interstitial at least one of the host's atoms has left its own site, which may take a high barrier. The values assume that such an atom stays near, though it may go off altogether and leave the guest with a vacancy.", "The fixed cell holds 0.44 eV of strain with the lowest interstitial, and in a larger one its energy would probably be lower by half of that or more."]}, "run_times": ["a perfect crystal, relaxed in r²SCAN in VASP, 4 runs (1 to 8 atoms): 74 to 798 s each on 32 vCPUs (AMD EPYC, Intel Xeon).", "a perfect crystal, relaxed in PBEsol in VASP, 3 runs (1 to 8 atoms): 35 to 871 s each on 32 vCPUs (AMD EPYC).", "a perfect crystal, relaxed in RPBE in VASP, 3 runs (1 to 8 atoms): 33 to 581 s each on 32 vCPUs (AMD EPYC, Intel Xeon).", "a perfect crystal, relaxed in r²SCAN+rVV10 in VASP, 3 runs (1 to 8 atoms): 77 to 952 s each on 32 vCPUs (AMD EPYC).", "a reference gas, relaxed in r²SCAN in VASP, with its vibrations, 3 runs (2 atoms): 191 to 381 s each on 16 vCPUs (AMD EPYC, Intel Xeon).", "a reference gas, relaxed in PBEsol in VASP, with its vibrations, 3 runs (2 atoms): 65 to 195 s each on 16 vCPUs (AMD EPYC).", "a reference gas, relaxed in RPBE in VASP, with its vibrations, 3 runs (2 atoms): 65 to 102 s each on 16 vCPUs (AMD EPYC).", "a reference gas, relaxed in r²SCAN+rVV10 in VASP, with its vibrations, 3 runs (2 atoms): 435 to 550 s each on 16 vCPUs (AMD EPYC, Intel Xeon).", "single points in r²SCAN and r²SCAN+rVV10 in VASP, with Bader charges by critic2, and r²SCAN's levels on the fine mesh, 13 runs (95 to 97 atoms): 2,313 to 7,980 s each on 32 vCPUs (AMD EPYC, Intel Xeon).", "a PBEsol single point in VASP, on the coarse mesh, 13 runs (95 to 97 atoms): 358 to 1,268 s each on 16 vCPUs (AMD EPYC, Intel Xeon).", "a RPBE single point in VASP, on the coarse mesh, 13 runs (95 to 97 atoms): 425 to 1,344 s each on 16 vCPUs (AMD EPYC, Intel Xeon).", "a search for forms and paths with the learned potential PET-OMat-S 1.0, which only proposes structures (97 atoms): 2,463 s on 8 vCPUs (AMD EPYC).", "a search for forms and paths with the learned potential PET-MAD-S 1.6, which only proposes structures (97 atoms): 2,178 s on 8 vCPUs (AMD EPYC).", "the choice of the next runs, with any further paths from the learned potential PET-OMat-S 1.0, 25 runs: 3 to 255 s each on 4 vCPUs (AMD EPYC, Intel Xeon).", "a r²SCAN single point in VASP, to screen a proposed structure, 129 runs (95 to 97 atoms): 291 to 1,107 s each on 16 vCPUs (AMD EPYC, Intel Xeon).", "a r²SCAN relaxation in VASP, with the guest's force constants, 16 runs (96 to 97 atoms): 781 to 3,199 s each on 32 vCPUs (AMD EPYC, Intel Xeon).", "a r²SCAN search for a saddle in VASP, with the guest's force constants and a descent to its ends, 13 runs (97 atoms): 1,800 to 8,226 s each on 32 vCPUs (AMD EPYC, Intel Xeon).", "PBEsol single points in VASP, with and without spin, 4 runs (96 to 97 atoms): 761 to 1,107 s each on 16 vCPUs (AMD EPYC, Intel Xeon).", "a search for single sites' forms with the learned potential PET-MAD-S 1.6, which only proposes structures, 2 runs (95 atoms): 319 to 357 s each on 4 vCPUs (AMD EPYC).", "a search for single sites' forms with the learned potential PET-OMat-S 1.0, which only proposes structures, 2 runs (95 atoms): 219 to 347 s each on 4 vCPUs (AMD EPYC).", "a r²SCAN relaxation in VASP, 2 runs (95 atoms): 449 to 1,461 s each on 32 vCPUs (AMD EPYC, Intel Xeon).", "a search for the guest's forms at a vacancy with the learned potential PET-OMat-S 1.0, which only proposes structures, 4 runs (96 atoms): 105 to 214 s each on 8 vCPUs (AMD EPYC, Intel Xeon).", "a search for the guest's forms at a vacancy with the learned potential PET-MAD-S 1.6, which only proposes structures, 2 runs (96 atoms): 158 to 175 s each on 8 vCPUs (Intel Xeon)."]}